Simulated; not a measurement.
{"title": "Diffusion of Zn through Ti₅Si₃, as an interstitial", "series": ["Guests in Ti₅Si₃, between the sites", "Zn in silicides, between the sites"], "method": "Plane-wave PAW DFT in our DFT code, in a neutral periodic cell of the ideal crystal, of fixed size, at 0 K, with no zero-point energy or spin–orbit coupling. The learned potential PET-OMat-S 1.0 proposed starting structures, and gives none of the values. r²SCAN relaxed them with quicker settings: a 2×2×2 k-mesh, a smearing of 0.2 eV, coarser grids, larger cores for a host's late metals, and plane waves that fade out around 390 eV. r²SCAN's energies are single points at those structures, on a 5×5×5 mesh (interpolated from a coarser one) with that cutoff at 390 eV and a search for lower electronic and magnetic states, and are extrapolated from a smearing of 0.1 eV to none. PBEsol, RPBE and optB86b-vdW gave single points on the coarse mesh, with spin only where r²SCAN has moments and with those structures stretched to each one's own lattice, and take r²SCAN's correction for the mesh.", "search": "The potential found 7 forms and tried 44 paths between them. r²SCAN then made 9 relaxations, screened the saddles that could matter by single points, and made 2 climbing-image elastic bands, from bent starts. No saddle's vibrations were calculated. The search lets the guest push out a host atom that stays near, but adds no other defect to the ideal crystal. This is diffusion through the perfect lattice, while in a real film grain boundaries are often much faster.", "definitions": "The migration barrier is the highest saddle of the lowest path found on which the guest can travel without end, over the defect's lowest form. The highest saddle over the guest's own element is the solution energy plus the barrier. The guest comes from hexagonal close-packed Zn. A relaxation volume is by how much the defect would swell the crystal at a fixed shape (which the bulk modulus also assumes), and directions are on the conventional cell's three axes.", "known_errors": "Interstitials' barriers in compounds haven't been checked against measurements. In tests, a final mesh 1.6 times as dense moved 9 barriers by 0.01 eV on average (0.4% of their size, and 0.03 eV at most), and 21 vacancies' formation energies by 0.03 eV on average (1.4% of their size, and 0.13 eV at most). Cells of twice the size moved 14 barriers by 0.09 eV on average (3.0% of their size, and 0.39 eV at most), and 12 vacancies' formation energies by 0.07 eV on average (2.3% of their size, and 0.29 eV at most). VASP in our DFT code's place moved 7 barriers by 0.01 eV on average (0.3% of their size, and 0.02 eV at most), and 4 vacancies' formation energies by 0.01 eV on average (0.3% of their size, and 0.02 eV at most). The search can miss a lower path or form. Of 53 routes that a test searched again, twice as hard and with other potentials, 4 ended with a saddle or a resting form over 0.1 eV lower, and 2 with one that much higher, by up to 23% of the barrier. ", "host": {"name": "Ti₅Si₃", "structure": "Mn₅Si₃ type", "space_group": "P6_3/mcm (193)", "r²SCAN lattice constants, Å": [7.444, 7.444, 5.113], "r²SCAN bulk modulus, GPa": 148, "supercell": "144 sites, at least 12.89 Å from their images", "formation energy, eV per atom": {"r²SCAN": -0.81, "PBEsol": -0.84, "RPBE": -0.75, "optB86b-vdW": -0.78}, "r²SCAN chemical potentials, in eV from the pure elements'": {"Ti-rich": {"Ti": 0.0, "Si": -2.17}, "Si-rich": {"Ti": -1.3, "Si": 0.0}}}, "values": {"migration barrier, eV": {"r²SCAN": 0.99, "PBEsol": 1.01, "RPBE": 1.03, "optB86b-vdW": 1.0}, "solution energy, eV": {"r²SCAN": 1.3, "PBEsol": 1.16, "RPBE": 1.29, "optB86b-vdW": 1.11}, "highest saddle over the guest's own element, eV": {"r²SCAN": 2.29, "PBEsol": 2.17, "RPBE": 2.32, "optB86b-vdW": 2.11}, "directions": "That barrier is for travel along [0 0 1] or any equivalent.", "migration barrier in all three dimensions (an upper bound), eV": {"r²SCAN": 3.85, "PBEsol": 3.83, "RPBE": 3.64, "optB86b-vdW": 3.79}, "agreement": "r²SCAN, PBEsol, RPBE and optB86b-vdW put the migration barrier from 0.99 to 1.03 eV, a spread of 4% of r²SCAN's value."}, "rates": {"about": "Each is log₁₀ of a rate in s⁻¹, as ν exp(−E/kT) with that functional's energy. ν is 3.4 THz, the frequency in a sine-shaped well of the limiting hop's r²SCAN height, length and mass. That leaves out the entropy and the number of equivalent hops, which can add two or more decades, and an error of 0.1 eV is 0.75 decades at 400 °C.", "one interstitial's passages over the highest saddle": {"100 °C": {"r²SCAN": -0.8, "PBEsol": -1.1, "RPBE": -1.4, "optB86b-vdW": -1.0}, "400 °C": {"r²SCAN": 5.1, "PBEsol": 5.0, "RPBE": 4.8, "optB86b-vdW": 5.0}, "800 °C": {"r²SCAN": 7.9, "PBEsol": 7.8, "RPBE": 7.7, "optB86b-vdW": 7.8}}}, "the lowest form, in r²SCAN": {"form": "The guest lies off the sites, 2.26 Å from the nearest.", "guest's nearest atoms' distances, Å": {"Ti": [2.47, 2.47, 2.47, 2.47, 2.47, 2.47], "Si": [3.16, 3.16, 3.16, 3.16, 3.17, 3.17]}, "guest's moment, μB": -0.03, "relaxation volume, Å³": 14.2, "atoms around the guest (x y z from it, Å)": "Ti 1.01 -1.75 -1.42; Ti -1.01 1.75 1.42; Ti -1.01 -1.75 1.42; Ti -2.02 0.00 -1.42; Ti 1.01 1.75 -1.42; Ti 2.02 0.00 1.42; Si 2.90 0.00 -1.26; Si -2.90 0.00 1.26; Si -1.45 -2.51 -1.26; Si 1.45 2.51 1.26; Si 1.45 -2.52 1.26; Si -1.45 2.52 -1.26"}, "the highest saddle, in r²SCAN": {"on a hop in which": "the guest moves 2.56 Å", "guest's nearest atoms' distances, Å": {"Ti": [2.27, 2.27, 2.27], "Si": [2.87, 2.88, 2.88]}, "guest's moment, μB": 0.0, "relaxation volume, Å³": 15.6, "atoms around the guest (x y z from it, Å)": "Ti -1.13 -1.97 0.00; Ti -1.13 1.97 0.00; Ti 2.27 0.00 0.00; Si -2.87 0.00 0.00; Si 1.44 2.49 0.00; Si 1.44 -2.49 0.00; Ti -1.86 0.00 -2.53; Ti -1.86 0.00 2.53; Ti 0.94 -1.62 2.53; Ti 0.94 -1.62 -2.53; Ti 0.94 1.62 2.53; Ti 0.94 1.62 -2.53"}, "path": {"about": "Energies here are r²SCAN's with the quicker settings, over form A, which is the lowest with the final ones. These hops can be repeated without end, and each round advances the guest by 2.56 Å along [0 0 1] on average.", "forms": {"A": {"energy, eV": 0.0, "form": "The guest lies off the sites, 2.26 Å from the nearest."}}, "hops": [{"from": "A", "to": "A", "in which": "the guest moves 2.56 Å", "top, eV": 1.03}]}, "run_times": ["r²SCAN relaxation of the perfect supercell, in our DFT code (144 atoms): 132 s on 16 vCPUs (AMD EPYC).", "r²SCAN single points at the full cutoff, on the fine mesh with a search for lower electronic states, and on the coarse mesh, in our DFT code, 5 runs (144 to 145 atoms): 1,320 to 6,141 s each on 32 vCPUs (AMD EPYC, AMD EPYC 9755, Intel Xeon).", "single points in PBEsol, RPBE, optB86b-vdW, in our DFT code, 2 runs (144 to 145 atoms): 230 to 9,020 s each on 8 vCPUs (AMD EPYC, Intel Xeon).", "relaxations of a reference crystal or molecule in each functional, in our DFT code, 8 runs (2 to 16 atoms): 5 to 34 s each on 8 vCPUs (AMD EPYC).", "a search for forms and paths with the learned potential PET-OMat-S 1.0, which only proposes structures (145 atoms): 755 s on 8 vCPUs (Intel Xeon).", "a stretch of the search for the lowest path, which is many r²SCAN relaxations and elastic bands, in our DFT code, 2 runs (145 atoms): 1,919 to 2,865 s each on 16 vCPUs (Intel Xeon)."]}